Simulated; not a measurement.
{"series": "The size of Cr on a site of Hf in crystals with a gap, at the charge -1", "what_changes": "the host", "about": "These values are gathered from the members' own records, and the series may have further members that aren't given here. A pair of members is compared in the methods that have both. The methods disagree on it if two put it in opposite orders, each by more than any stated margin, and it's otherwise too close to tell if one is within that margin. Signs are counted likewise. A percentage is null where the mean size is within the margin. Agreement between methods doesn't show that they're right.", "quantities": [{"quantity": "the relaxation volume with the Fermi level tied to the valence band's edge, in Å³", "methods_and_checks": ["Plane-wave PAW DFT, from supercells' stresses, with each method on its own lattice. Against measurements, and as a share of their mean size, HSE06 missed the volumes of 12 dopants in Si, Ge, GaAs and diamond by 20% on average, the pressure shifts of 16 levels in Si, Ge, GaAs and InP by 19%, and the traceless dipoles of 6 defects in Si and diamond by 26%, with every clear sign right. Most of those levels' shifts are largely the band's own. No other host was checked, and so no oxide or nitride."], "members": [{"member": "monoclinic HfO2", "HSE06": -2.4, "DD-r²SCAN": -1.2, "r²SCAN": -1.4}, {"member": "polar Hf0.5Zr0.5O2 with its cations ordered", "HSE06": -0.9, "DD-r²SCAN": -1.0, "r²SCAN": -0.9}], "agreement": {"margin": 0.7, "all methods": {"on_each_member's_sign": {"agree": 2, "disagree": 0}, "on_each_pair's_order": {"agree": 0, "disagree": 0, "too_close_to_tell": 1}}, "DD-r²SCAN against HSE06": {"on_each_member's_sign": {"agree": 2, "disagree": 0}, "on_each_pair's_order": {"agree": 0, "disagree": 0, "too_close_to_tell": 1}, "mean_difference": 0.55, "mean_absolute_difference_as_percent_of_the_mean_size": 39.4, "mean_absolute_difference_in_changes_between_members_as_percent_of_their_mean_size": 86.7}, "r²SCAN against HSE06": {"on_each_member's_sign": {"agree": 2, "disagree": 0}, "on_each_pair's_order": {"agree": 0, "disagree": 0, "too_close_to_tell": 1}, "mean_difference": 0.5, "mean_absolute_difference_as_percent_of_the_mean_size": 30.3, "mean_absolute_difference_in_changes_between_members_as_percent_of_their_mean_size": 66.7}}}]}